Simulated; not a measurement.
{"formula": "SrAl3CmO7", "space_group": "Cmm2", "property": "magnetic ordering temperature, exchange couplings and magnons", "method": {"name": "r²SCAN fit to collinear orders' energies, with a classical Monte Carlo", "program": "The DFT code and UppASD 6.0.2", "known_error": "Our tests had too few crystals with such spins to give its error."}, "notes": ["These values belong to the calculated collinear order, which may well not be the real one, and another order would have others.", "The couplings are from the energies of collinear orders, with the relaxed crystal held. 13 runs were made, in cells of up to 48 atoms. The k-meshes have 12 to 24 points.", "The Curie–Weiss temperature is much rougher than an ordering temperature, and can have the wrong sign where couplings compete.", "With the same couplings, quantum spins S would have mean-field and Curie–Weiss temperatures (S + 1)/S times as large as these classical ones.", "The remaining notes are on the crystal's structure and ground state.", "Nearly all the compounds of Cm from which the hull is built are copies of like elements' compounds, so a missing competing phase is likelier than usual.", "The gap in r²SCAN is typically 20 to 30% too narrow, by our tests.", "With spin–orbit coupling a gap in r²SCAN is usually too narrow, so it needn't be nearer the real one than the gap without.", "r²SCAN can choose the wrong magnetic order, or give one to a crystal that really has none."], "values": {"neel_temperature_K": null}, "structure": {"cell": {"a": 11.061, "b": 11.122, "c": 5.176}, "sites": [["Sr", "4e", 0, 0.161, 0], ["Al", "4c", 0.25, 0.25, 0.4943], ["Al", "4d", 0.1461, 0, 0.5296], ["Al", "4e", 0, 0.3584, 0.4514], ["Cm", "4d", 0.3384, 0, 0.9776], ["O", "2a", 0, 0, 0.6494], ["O", "2b", 0, 0.5, 0.3007], ["O", "4d", 0.1547, 0, 0.1966], ["O", "4e", 0, 0.3695, 0.7868], ["O", "8f", 0.1259, 0.2911, 0.304], ["O", "8f", 0.2166, 0.1231, 0.6882]], "relaxed_in": "r²SCAN", "starting_structure": "a guess, made by putting other elements into another crystal's structure, with its cell estimated from like compounds, by learned potentials and a fit to DFT's volumes"}, "ground_state": {"method": "r²SCAN", "program": "dft", "energy_above_hull_meV_per_atom": 3, "magnetic_order": "antiferromagnetic"}, "notes_on_the_results": {"notes": ["Because of the f moments of Cm, none of the figures below is given as a value.", "They are fitted to E = −Σ J e·e over pairs of unit vectors, so a positive J favours parallel spins. There are 5 couplings, out to 7.5 Å, which take in those of longer bonds. Of the couplings, 2 are too small to tell from none, and taken as none. The fit misses the energies by 0.01 meV per spin, where those energies span 3.4 meV per spin. The spins are Cm 7.0 μB, by the orders' net moments. Spin–orbit coupling is left out, and the functional describes the f moments of Cm badly, so what follows may be far from the truth.", "The chief couplings in meV, each with the first atom's number of such neighbours and how their spins lie: Cm–Cm −3.33 (1 at 3.57 Å, opposed), −0.03 (2 at 5.18 Å, parallel), −0.02 (2 at 5.89 Å, opposed).", "All of one atom's couplings add up to: Cm +3.31 meV. In such a sum each counts as positive where it favours this order. In the model, parallel spins lie 3.4 meV per spin above this order, with the structure held.", "Cooled in UppASD, the model ends in another collinear order, 0.07 meV per spin below this order. That gain is 3.8% of the cooled state's energy. In that state the Cm–Cm pairs at 5.18 Å that are parallel in this order have a mean cosine of −1.00.", "In a classical Monte Carlo (UppASD) the cooled state orders at 0.52 K, against 13 K in mean field. That state isn't the collinear order that was calculated. The Curie–Weiss temperature is −13 K for these classical spins."]}, "run_times": {"this_property": ["r²SCAN single point, 2 runs (24 atoms, 24 k-points, spin-polarised): 93 s to 1.7 min each on 4 vCPUs (Intel Xeon).", "r²SCAN single point, 11 runs (48 atoms, spin-polarised): from 17 s to 78 s (both of those: 18 k-points) on 16 vCPUs, summing to 8.0 min.", "UppASD, classical Heisenberg Monte Carlo temperature scan with the model's ground state (2 spins and 5 couplings per cell, supercells of some thousands of spins): 18 s on 16 vCPUs (Intel Xeon).", "Together these used 2.4 vCPU-hours."]}}